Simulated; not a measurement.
{"series": "Ordered monolayers: R–PO(OH)₂ → RPO₃H* + H*; bare AlN(10-10); 4.32 molecules per nm²", "what_changes": "the tail", "about": "These values are gathered from the members' own records, and the series may have further members that aren't given here. A pair of members is compared in the methods that have both. The methods disagree on it if two put it in opposite orders, each by more than any stated margin, and it's otherwise too close to tell if one is within that margin. Signs are counted likewise. A percentage is null where the mean size is within the margin. Agreement between methods doesn't show that they're right.", "quantities": [{"quantity": "the energy of the equation, per molecule, in eV", "members": [{"member": "R = ethyl", "note": "Protons moved as it relaxed. In each cell the molecules have given 4 to the face, where by the equation they give 2. The values are of the relaxed structure. The molecules have pulled 1 Al a cell out of the face, so they may go on to etch it.", "rev-vdW-DF2": -5.75, "r²SCAN+rVV10": -6.17, "optB88-vdW": -6.03, "BEEF-vdW": -5.4}, {"member": "R = butyl", "note": "Protons moved as it relaxed. In each cell the molecules have given 4 to the face, where by the equation they give 2. The values are of the relaxed structure. The molecules have pulled 1 Al a cell out of the face, so they may go on to etch it.", "rev-vdW-DF2": -5.85, "r²SCAN+rVV10": -6.29, "optB88-vdW": -6.2, "BEEF-vdW": -5.5}, {"member": "R = pentafluorophenyl", "note": "Protons moved as it relaxed. In each cell the molecules have given 4 to the face, where by the equation they give 2. The values are of the relaxed structure. The molecules have pulled 1 Al a cell out of the face, so they may go on to etch it.", "rev-vdW-DF2": -5.8, "r²SCAN+rVV10": -6.36, "optB88-vdW": -6.24, "BEEF-vdW": -5.34}, {"member": "R = phenyl", "note": "Protons moved as it relaxed. In each cell the molecules have given 4 to the face, where by the equation they give 2. The values are of the relaxed structure. The molecules have pulled 1 Al a cell out of the face, so they may go on to etch it.", "rev-vdW-DF2": -5.86, "r²SCAN+rVV10": -6.26, "optB88-vdW": -6.23, "BEEF-vdW": -5.53}, {"member": "R = benzyl", "note": "Protons moved as it relaxed. In each cell the molecules have given 4 to the face, where by the equation they give 2. The values are of the relaxed structure. The molecules have pulled 1 Al a cell out of the face, so they may go on to etch it.", "rev-vdW-DF2": -5.91, "r²SCAN+rVV10": -6.31, "optB88-vdW": -6.31, "BEEF-vdW": -5.61}, {"member": "R = 11-aminoundecyl", "note": "Protons moved as it relaxed. In each cell the molecules have given 4 to the face, where by the equation they give 2. The values are of the relaxed structure. The molecules have pulled 1 Al a cell out of the face, so they may go on to etch it.", "rev-vdW-DF2": -6.51, "r²SCAN+rVV10": -6.93, "optB88-vdW": -7.13, "BEEF-vdW": -6.03}, {"member": "R = 11-hydroxyundecyl", "note": "Protons moved as it relaxed. In each cell the molecules have given 4 to the face, where by the equation they give 2. The values are of the relaxed structure. The molecules have pulled 1 Al a cell out of the face, so they may go on to etch it.", "rev-vdW-DF2": -6.46, "r²SCAN+rVV10": -6.87, "optB88-vdW": -7.1, "BEEF-vdW": -6.01}, {"member": "R = undec-10-enyl", "note": "Protons moved as it relaxed. In each cell the molecules have given 4 to the face, where by the equation they give 2. The values are of the relaxed structure. The molecules have pulled 1 Al a cell out of the face, so they may go on to etch it.", "rev-vdW-DF2": -6.37, "r²SCAN+rVV10": -6.79, "optB88-vdW": -6.95, "BEEF-vdW": -5.93}, {"member": "R = undecyl", "note": "Protons moved as it relaxed. In each cell the molecules have given 4 to the face, where by the equation they give 2. The values are of the relaxed structure. The molecules have pulled 1 Al a cell out of the face, so they may go on to etch it.", "rev-vdW-DF2": -6.42, "r²SCAN+rVV10": -6.83, "optB88-vdW": -7.0, "BEEF-vdW": -5.98}, {"member": "R = 12,12,12-trifluorododecyl", "note": "Protons moved as it relaxed. In each cell the molecules have given 4 to the face, where by the equation they give 2. The values are of the relaxed structure. The molecules have pulled 1 Al a cell out of the face, so they may go on to etch it.", "rev-vdW-DF2": -6.51, "r²SCAN+rVV10": -6.97, "optB88-vdW": -7.18, "BEEF-vdW": -6.03}, {"member": "R = biphenyl-4-yl", "note": "Protons moved as it relaxed. In each cell the molecules have given 4 to the face, where by the equation they give 2. The values are of the relaxed structure. The molecules have pulled 1 Al a cell out of the face, so they may go on to etch it.", "rev-vdW-DF2": -6.11, "r²SCAN+rVV10": -6.56, "optB88-vdW": -6.6, "BEEF-vdW": -5.65}, {"member": "R = dodecyl", "note": "Protons moved as it relaxed. In each cell the molecules have given 4 to the face, where by the equation they give 2. The values are of the relaxed structure. The molecules have pulled 1 Al a cell out of the face, so they may go on to etch it.", "rev-vdW-DF2": -6.54, "r²SCAN+rVV10": -6.97, "optB88-vdW": -7.18, "BEEF-vdW": -6.0}, {"member": "R = octadecyl", "note": "Protons moved as it relaxed. In each cell the molecules have given 4 to the face, where by the equation they give 2. The values are of the relaxed structure. The molecules have pulled 1 Al a cell out of the face, so they may go on to etch it.", "rev-vdW-DF2": -7.07, "r²SCAN+rVV10": -7.51, "optB88-vdW": -7.92, "BEEF-vdW": -6.37}], "agreement": {"margin": 0.1, "r²SCAN+rVV10 against rev-vdW-DF2": {"on_each_member's_sign": {"agree": 13, "disagree": 0}, "on_each_pair's_order": {"agree": 58, "disagree": 0, "too_close_to_tell": 20}, "mean_difference": -0.435, "mean_absolute_difference_as_percent_of_the_mean_size": 7.0, "mean_absolute_difference_in_changes_between_members_as_percent_of_their_mean_size": 8.9}, "optB88-vdW against rev-vdW-DF2": {"on_each_member's_sign": {"agree": 13, "disagree": 0}, "on_each_pair's_order": {"agree": 59, "disagree": 0, "too_close_to_tell": 19}, "mean_difference": -0.532, "mean_absolute_difference_as_percent_of_the_mean_size": 8.5, "mean_absolute_difference_in_changes_between_members_as_percent_of_their_mean_size": 41.3}, "BEEF-vdW against rev-vdW-DF2": {"on_each_member's_sign": {"agree": 13, "disagree": 0}, "on_each_pair's_order": {"agree": 55, "disagree": 0, "too_close_to_tell": 23}, "mean_difference": 0.445, "mean_absolute_difference_as_percent_of_the_mean_size": 7.1, "mean_absolute_difference_in_changes_between_members_as_percent_of_their_mean_size": 25.1}}}, {"quantity": "the change of work function, in eV"}]}